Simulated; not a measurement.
{"series": "Pairs of a vacancy of O with a defect on a site of Si in zircon-type HfSiO4, at the charge 0", "what_changes": "the partner", "about": "These values are gathered from the members' own records, and the series may have further members that aren't given here. A pair of members is compared in the methods that have both. The methods disagree on it if two put it in opposite orders, each by more than any stated margin, and it's otherwise too close to tell if one is within that margin. Signs are counted likewise. A percentage is null where the mean size is within the margin. Agreement between methods doesn't show that they're right.", "quantities": [{"quantity": "the relaxation volume, in Å³", "methods_and_checks": ["Plane-wave PAW DFT, from supercells' stresses, with each method on its own lattice. Against measurements, and as a share of their mean size, HSE06 missed the volumes of 12 dopants in Si, Ge, GaAs and diamond by 20% on average, the pressure shifts of 16 levels in Si, Ge, GaAs and InP by 19%, and the traceless dipoles of 6 defects in Si and diamond by 26%, with every clear sign right. Most of those levels' shifts are largely the band's own. No other host was checked, and so no oxide or nitride."], "members": [{"member": "Al on a site of Si", "HSE06": 1.6, "DD-r²SCAN": 1.5, "r²SCAN": 1.4}, {"member": "B on a site of Si", "HSE06": -5.1, "DD-r²SCAN": -5.0, "r²SCAN": -5.1, "HSEsol": -5.1}], "agreement": {"margin": 0.7, "all methods": {"on_each_member's_sign": {"agree": 2, "disagree": 0}, "on_each_pair's_order": {"agree": 1, "disagree": 0}}, "DD-r²SCAN against HSE06": {"on_each_member's_sign": {"agree": 2, "disagree": 0}, "on_each_pair's_order": {"agree": 1, "disagree": 0}, "mean_difference": 0.0, "mean_absolute_difference_as_percent_of_the_mean_size": 3.0, "mean_absolute_difference_in_changes_between_members_as_percent_of_their_mean_size": 3.0}, "r²SCAN against HSE06": {"on_each_member's_sign": {"agree": 2, "disagree": 0}, "on_each_pair's_order": {"agree": 1, "disagree": 0}, "mean_difference": -0.1, "mean_absolute_difference_as_percent_of_the_mean_size": 3.0, "mean_absolute_difference_in_changes_between_members_as_percent_of_their_mean_size": 3.0}}}]}